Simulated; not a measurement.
{"formula": "Rh2NiSn", "space_group": "I4/mmm", "property": "orbital make-up of the electronic states", "method": {"name": "r²SCAN, with Löwdin's projections of the states", "program": "our DFT code", "known_error": "In our tests on 61 crystals, our DFT code and VASP agreed within 0.05 eV on a centre and 1 point on a share nine times in ten, but another choice of orbitals often changes a share by 10 to 60% of itself, and typically moves a centre by 0.1 eV, or by 0.3 for an early metal's d and 0.7 for a metal's p."}, "notes": ["Our DFT code projects the states on free atoms' orbitals, made orthogonal by Löwdin's method, and our own script averages over energy, so counts and shares are approximate.", "A shell's centre is the mean energy of the middle 80% of its filled states, over all its element's atoms, and its marks are the means around their 10% and 90% points. Its count includes its share of the bonds, so a formally empty shell has one too.", "Energies are from the Fermi level, and states are counted down to −12 eV, or −17 for Sn 5s and Sn 5p. A shell may have gaps between its marks, so its centre is a mean and needn't be a level. Weight in a distant band can pull a mark far out, and the centre too.", "Densities of states are of both spins, and are converged to about 5%, except beside narrow peaks and in dips. Those at the Fermi level are averaged over about 0.1 eV, so beside a steep edge they take in its tail.", "The rest of the states lies in shells that aren't named, such as most elements' outer s, or in no orbital, as between the atoms. Most metals' empty p shells aren't projected on, so their neighbours' counts and shares take in part of that weight.", "These states are calculated without spin–orbit coupling, which would split Sn 5p.", "The remaining notes are on the crystal's structure and ground state.", "r²SCAN can give a metal moments that are too large, or that the real one lacks, and can choose the wrong order."], "structure": {"cell": {"a": 4.082, "c": 6.947}, "sites": [["Rh", "4d", 0, 0.5, 0.25], ["Ni", "2a", 0, 0, 0], ["Sn", "2b", 0, 0, 0.5]], "relaxed_in": "r²SCAN", "starting_structure": "a guess, made by putting other elements into another crystal's structure, and relaxing or resizing it with learned potentials"}, "values": {"filled_shells": {"Rh 4d": {"electrons_per_atom": 8.5, "centre_eV": -2.61, "lower_mark_eV": -4.8, "upper_mark_eV": -0.8}, "Ni 3d": {"electrons_per_atom": 8.7, "centre_eV": -2.15, "lower_mark_eV": -4.0, "upper_mark_eV": -0.8}, "Sn 5s": {"electrons_per_atom": 1.3, "centre_eV": -8.63, "lower_mark_eV": -9.9, "upper_mark_eV": -3.5}, "Sn 5p": {"electrons_per_atom": 2.7, "centre_eV": -4.34, "lower_mark_eV": -6.1, "upper_mark_eV": -1.5}}, "states_at_the_fermi_level_per_eV_per_atom": 0.66, "mean_states_per_eV_per_atom_in_ranges_from_the_fermi_level": {"−1.5 to 0 eV": 1.3, "−0.3 to 0 eV": 0.57, "0 to 0.3 eV": 0.93, "0 to 1.5 eV": 0.5}, "shares_at_the_fermi_level_percent": {"Rh 4d": 45, "Ni 3d": 43, "Sn 5p": 6, "Sn 5s": 1, "the rest": 5}, "states_at_the_fermi_level_per_eV_per_atom_of_its_element": {"Rh 4d": 0.59, "Ni 3d": 1.15, "Sn 5s": 0.028, "Sn 5p": 0.17}}, "ground_state": {"method": "r²SCAN", "program": "our DFT code", "energy_above_hull_meV_per_atom": 0, "magnetic_order": "ferromagnetic"}, "notes_on_the_results": {"notes": ["Within 1.5 eV of the Fermi level the density of states, per eV and atom and averaged over about 0.1 eV, is highest (2.22) at −0.95 eV. It stays above half of that from −2.48 to −0.68 eV, which reaches beyond those 1.5 eV. Within 1.5 eV of the Fermi level it is lowest (0.28) at +1.00 eV."]}, "run_times": {"this_property": ["Our DFT code, r²SCAN single point with density of states (4 atoms, 10×10×10 k-mesh, 19×19×19 k-mesh for the density of states, spin-polarised): 22 s on 16 vCPUs (AMD EPYC)."]}}